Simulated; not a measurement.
{"series": "Diffusion of V along interfaces of Mo (bcc)", "what_changes": "the liner or cap", "about": "These values are gathered from the members' own records, and the series may have further members that aren't given here. A pair of members is compared in the methods that have both. The methods disagree on it if two put it in opposite orders, each by more than any stated margin, and it's otherwise too close to tell if one is within that margin. Signs are counted likewise. A percentage is null where the mean size is within the margin. Agreement between methods doesn't show that they're right.", "quantities": [{"quantity": "activation energy in the easiest direction, in eV", "methods_and_checks": ["r²SCAN forms and saddles in the DFT code, from a learned potential's search, with the other methods as single points on those structures, scaled to their own lattices. They're at 0 K, with one defect in a small periodic cell. Each activation energy counts from the lowest state in its own cell, so an interface that binds the mover can have a higher one than the crystal and still carry more. H, B, C, N and O were made to travel only as interstitials. Guests weren't tried inside the liner or cap. This sort missed its lab check, of activation energies along wires' interfaces. Differences between liners or caps were off by 0.39 eV, or 128% of their measured size. Real liners and caps are often amorphous, and ours are crystals."], "members": [{"member": "coincidence interface of Mo(001) with TiN(001)", "note": "For V as an interstitial, or on a site beside an interstitial Mo atom, at the interface: at its highest point in either direction the two sides have sheared by 0.5 Å, which one defect couldn't do to a wide interface, so that barrier may depend on the cell's width.", "r²SCAN": 2.42, "PBEsol": 2.48, "RPBE": 2.17}, {"member": "coincidence interface of Mo(110) with Ti-terminated TiN(111)", "r²SCAN": 4.59, "PBEsol": 4.47, "RPBE": 4.15}], "agreement": {"margin": 0.05, "all methods": {"on_each_member's_sign": {"agree": 2, "disagree": 0}, "on_each_pair's_order": {"agree": 1, "disagree": 0}}, "PBEsol against r²SCAN": {"on_each_member's_sign": {"agree": 2, "disagree": 0}, "on_each_pair's_order": {"agree": 1, "disagree": 0}, "mean_difference": -0.03, "mean_absolute_difference_as_percent_of_the_mean_size": 2.6, "mean_absolute_difference_in_changes_between_members_as_percent_of_their_mean_size": 8.3}, "RPBE against r²SCAN": {"on_each_member's_sign": {"agree": 2, "disagree": 0}, "on_each_pair's_order": {"agree": 1, "disagree": 0}, "mean_difference": -0.345, "mean_absolute_difference_as_percent_of_the_mean_size": 9.8, "mean_absolute_difference_in_changes_between_members_as_percent_of_their_mean_size": 8.8}}}, {"quantity": "segregation energy of the lowest state, in eV (negative where it's bound)", "methods_and_checks": ["r²SCAN forms and saddles in the DFT code, from a learned potential's search, with the other methods as single points on those structures, scaled to their own lattices. They're at 0 K, with one defect in a small periodic cell. Each activation energy counts from the lowest state in its own cell, so an interface that binds the mover can have a higher one than the crystal and still carry more. H, B, C, N and O were made to travel only as interstitials. Guests weren't tried inside the liner or cap. This sort missed its lab check, of activation energies along wires' interfaces. Differences between liners or caps were off by 0.39 eV, or 128% of their measured size. Real liners and caps are often amorphous, and ours are crystals."], "members": [{"member": "coincidence interface of Mo(001) with TiN(001)", "note": "For V as an interstitial, or on a site beside an interstitial Mo atom, at the interface: at its highest point in either direction the two sides have sheared by 0.5 Å, which one defect couldn't do to a wide interface, so that barrier may depend on the cell's width.", "r²SCAN": -0.21, "PBEsol": -0.19, "RPBE": -0.16}, {"member": "coincidence interface of Mo(110) with Ti-terminated TiN(111)", "r²SCAN": 0.07, "PBEsol": 0.06, "RPBE": 0.07}], "agreement": {"margin": 0.05, "all methods": {"on_each_member's_sign": {"agree": 2, "disagree": 0}, "on_each_pair's_order": {"agree": 1, "disagree": 0}}, "PBEsol against r²SCAN": {"on_each_member's_sign": {"agree": 2, "disagree": 0}, "on_each_pair's_order": {"agree": 1, "disagree": 0}, "mean_difference": 0.005, "mean_absolute_difference_as_percent_of_the_mean_size": 10.7, "mean_absolute_difference_in_changes_between_members_as_percent_of_their_mean_size": 10.7}, "RPBE against r²SCAN": {"on_each_member's_sign": {"agree": 2, "disagree": 0}, "on_each_pair's_order": {"agree": 1, "disagree": 0}, "mean_difference": 0.025, "mean_absolute_difference_as_percent_of_the_mean_size": 17.9, "mean_absolute_difference_in_changes_between_members_as_percent_of_their_mean_size": 17.9}}}, {"quantity": "activation energy in the easiest direction less the perfect crystal's, in eV", "methods_and_checks": ["r²SCAN forms and saddles in the DFT code, from a learned potential's search, with the other methods as single points on those structures, scaled to their own lattices. They're at 0 K, with one defect in a small periodic cell. Each activation energy counts from the lowest state in its own cell, so an interface that binds the mover can have a higher one than the crystal and still carry more. H, B, C, N and O were made to travel only as interstitials. Guests weren't tried inside the liner or cap. This sort missed its lab check, of activation energies along wires' interfaces. Differences between liners or caps were off by 0.39 eV, or 128% of their measured size. Real liners and caps are often amorphous, and ours are crystals."], "members": [{"member": "coincidence interface of Mo(001) with TiN(001)", "note": "For V as an interstitial, or on a site beside an interstitial Mo atom, at the interface: at its highest point in either direction the two sides have sheared by 0.5 Å, which one defect couldn't do to a wide interface, so that barrier may depend on the cell's width.", "r²SCAN": -2.16, "PBEsol": -1.92, "RPBE": -1.92}, {"member": "coincidence interface of Mo(110) with Ti-terminated TiN(111)", "r²SCAN": 0.01, "PBEsol": 0.07, "RPBE": 0.05}], "agreement": {"margin": 0.05, "all methods": {"on_each_member's_sign": {"agree": 1, "disagree": 0, "too_close_to_tell": 1}, "on_each_pair's_order": {"agree": 1, "disagree": 0}}, "PBEsol against r²SCAN": {"on_each_member's_sign": {"agree": 1, "disagree": 0, "too_close_to_tell": 1}, "on_each_pair's_order": {"agree": 1, "disagree": 0}, "mean_difference": 0.15, "mean_absolute_difference_as_percent_of_the_mean_size": 13.8, "mean_absolute_difference_in_changes_between_members_as_percent_of_their_mean_size": 8.3}, "RPBE against r²SCAN": {"on_each_member's_sign": {"agree": 1, "disagree": 0, "too_close_to_tell": 1}, "on_each_pair's_order": {"agree": 1, "disagree": 0}, "mean_difference": 0.14, "mean_absolute_difference_as_percent_of_the_mean_size": 12.9, "mean_absolute_difference_in_changes_between_members_as_percent_of_their_mean_size": 9.2}}}, {"quantity": "activation energy of that mover's dilute flux in the easiest direction less the perfect crystal's, in eV (with the segregation energy counted)", "methods_and_checks": ["r²SCAN forms and saddles in the DFT code, from a learned potential's search, with the other methods as single points on those structures, scaled to their own lattices. They're at 0 K, with one defect in a small periodic cell. Each activation energy counts from the lowest state in its own cell, so an interface that binds the mover can have a higher one than the crystal and still carry more. H, B, C, N and O were made to travel only as interstitials. Guests weren't tried inside the liner or cap. This sort missed its lab check, of activation energies along wires' interfaces. Differences between liners or caps were off by 0.39 eV, or 128% of their measured size. Real liners and caps are often amorphous, and ours are crystals."], "members": [{"member": "coincidence interface of Mo(001) with TiN(001)", "note": "For V as an interstitial, or on a site beside an interstitial Mo atom, at the interface: at its highest point in either direction the two sides have sheared by 0.5 Å, which one defect couldn't do to a wide interface, so that barrier may depend on the cell's width.", "r²SCAN": -2.37, "PBEsol": -2.11, "RPBE": -2.09}, {"member": "coincidence interface of Mo(110) with Ti-terminated TiN(111)", "r²SCAN": 0.08, "PBEsol": 0.14, "RPBE": 0.12}], "agreement": {"margin": 0.05, "all methods": {"on_each_member's_sign": {"agree": 2, "disagree": 0}, "on_each_pair's_order": {"agree": 1, "disagree": 0}}, "PBEsol against r²SCAN": {"on_each_member's_sign": {"agree": 2, "disagree": 0}, "on_each_pair's_order": {"agree": 1, "disagree": 0}, "mean_difference": 0.16, "mean_absolute_difference_as_percent_of_the_mean_size": 13.1, "mean_absolute_difference_in_changes_between_members_as_percent_of_their_mean_size": 8.2}, "RPBE against r²SCAN": {"on_each_member's_sign": {"agree": 2, "disagree": 0}, "on_each_pair's_order": {"agree": 1, "disagree": 0}, "mean_difference": 0.16, "mean_absolute_difference_as_percent_of_the_mean_size": 13.1, "mean_absolute_difference_in_changes_between_members_as_percent_of_their_mean_size": 9.8}}}]}